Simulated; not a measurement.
{"reaction": "CuCl + SiH2Cl2 → Cu(SiHCl2) + HCl", "what": "Silylation in the gas: the SiHCl2 of SiH2Cl2 takes the place of Cl on Cu, and that leaves with its H.", "about": "One reaction of two uncharged molecules in the gas. The first is a precursor for atomic layer or chemical vapour deposition, a fragment of one or the product of its earlier exchanges, and the other a co-reactant, etchant, by-product or radical that it may meet. Such reactions run where doses overlap, and are only analogues of those on a surface. The reaction was listed by rule, so the same pair may react faster in another way, and its molecules may never have been made. Each is taken as a monomer, though some, such as BH3 and many of Al's, dimerise. Formulas show which atoms are joined, and no multiple bonds.", "method": {"program": "PySCF 2.15.1, in Gaussian basis sets with density fitting. Elements beyond Kr have scalar-relativistic core potentials, and lighter ones no relativity.", "search": "The learned potential OrbMol-v2 searched each molecule's shapes, conformers and spins. It sought the path from random guesses with the bonds half made, and by drawing the free molecules together, and followed each saddle down on both sides. Isomers of one complex are taken to interconvert freely.", "structures": "The lowest few forms of each molecule and the lowest path's saddles were relaxed in ωB97X-D3(BJ), in def2-TZVP with def2-SVP on C and H. So were that path's intermediates, and the reactants' complex and the deepest one where the potential binds them by over 34 kJ/mol, in one whole spin. That functional also gave the harmonic vibrations (by finite differences), the dipoles, the Mayer bond orders and the Hirshfeld charges, whose free atoms are spherical, spin-restricted Hartree–Fock ones.", "energies": "Single points on those structures in def2-TZVPD, with no counterpoise correction. ωB97M-V is the main method, and each molecule has the spin that is lowest in it. Open shells are unrestricted, and so is a singlet saddle, pair's complex or molecule with a partly filled d shell, where ωB97X-D3(BJ) finds that lower. Those states were tested for stability only in that functional, from which the others start. The d⁰ molecules of Cr, Ru and Os were tested too, unless a doubt says otherwise, but are taken as open shells only where all four functionals prefer that by 8 kJ/mol or more, since exact exchange favours it. Other singlet molecules are restricted and untested. r²SCAN has no exact exchange, and usually puts barriers too low. Spin–orbit coupling is left out, but for the levels of free O, OH and halogen atoms, which are from separate first-order PBE0 runs in our DFT code.", "CCSD(T)": "On restricted Hartree–Fock orbitals with a frozen core, in def2-TZVPP, plus MP2's change on going to def2-QZVPP. It isn't extrapolated to a complete basis. Transition metals' outer s and p shells, and the d shells of Ga to Br and In to I, are correlated in these valence bases with no counterpoise correction, which overbinds their saddles and complexes (by up to 26 kJ/mol, or 39%, in a few tests in MP2).", "thermal_terms": "Ideal gases at 1 bar, of rigid rotors with unscaled harmonic vibrations, each in one conformer. The entropy of modes under about 100 cm⁻¹ is damped by Grimme's formula. All the methods share these terms.", "rates": "Transition-state theory from the free reactants over each saddle, with Eckart's tunnelling. That is in series with their meeting, as hard spheres 5 Å across, and with the products' parting, by detailed balance with such a meeting (or for a single product, with its falling apart at kT/h). They're forward rates, in the limit of high pressure, with any complex in a steady state. An error of 10 kJ/mol changes one eightfold at 300 °C. The shared entropies' error can be tenfold too, and isn't in the spread."}, "known_errors": ["Against measurements on small molecules, ωB97M-V missed three of our five marks. Its reaction enthalpies are off by 7 kJ/mol on average (8%) in 27 cases with no transition metal, which passed, and by 20 (24%) in 14 with one, which missed. Its 16 rates of abstraction are off threefold on average, which passed. Its 12 other rates are off twentyfold, and their changes between like cases by 106%, which missed. The worst are its only two of transition metals: Ti(NMe2)4 with NH3 is ten million times too slow, for no known reason, and Fe(CO)4 with H2, which changes spin, 20,000 times too fast. Its 20 activation energies are off by 7 kJ/mol (42%), which missed. In that order CCSD(T), which lacks that Ti case, is off by 6%, 16%, elevenfold, eightfold and 21%. Four more cases have no calculated rate. Nearly all the rates are of silanes and germanes, and none is of Mo, W, Ru, Rh or Ir, nor of an exchange between centres, a silylation, an addition to an oxo or a transfer of O.", "In 47 random cases with a rate, most of them small, a separate search from other random starts gave one over ten times higher in 1 (2%), by 300,000 times, and over ten times lower in 2.", "DFT refines only the potential's lowest saddle for a stage, unless that fails. "], "molecules": {"CuCl": {"spin": "singlet", "reacting_bonds": ["Cu–Cl 2.08 Å, order 0.94"], "charges_e": ["Cu +0.42"], "dipole_D": 5.57, "symmetry_number": 1}, "SiH2Cl2": {"spin": "singlet", "reacting_bonds": ["H–Si 1.47 Å, order 0.94"], "dipole_D": 1.23, "symmetry_number": 2}, "Cu(SiHCl2)": {"spin": "singlet", "reacting_bonds": ["Cu–Si 2.24 Å, order 1.05"], "charges_e": ["Cu +0.28"], "dipole_D": 5.07, "symmetry_number": 1}, "HCl": {"spin": "singlet", "reacting_bonds": ["H–Cl 1.28 Å, order 0.99"], "dipole_D": 1.26, "symmetry_number": 1}}, "reaction_enthalpy_at_298_K_kJ_mol": {"ωB97M-V": 60.4, "PW6B95-D3(BJ)": 52.7, "PBE0-D3(BJ)": 48.5, "r²SCAN-D4": 44.7, "CCSD(T)": 60.9, "range": "16.2 kJ/mol, 30% of their mean size", "signs": "agree"}, "of_which_zero_point_kJ_mol": -5.4, "reaction_entropy_at_298_K_J_mol_K": 2.6, "ωB97M-V_reaction_free_energy_at_1_bar_kJ_mol": {"100 °C": 59.6, "200 °C": 59.4, "300 °C": 59.2, "400 °C": 58.9}, "paths": [{"whole_spin": "singlet", "tries": 216, "path": "The lowest found. A lower one may exist.", "stages": [{"saddle_between": "the reactants' complex and the products' complex, by descents in DFT", "imaginary_mode_cm-1": "954i", "enthalpy_over_the_free_reactants_at_298_K_kJ_mol": {"ωB97M-V": 94.5, "PW6B95-D3(BJ)": 82.8, "PBE0-D3(BJ)": 66.9, "r²SCAN-D4": 23.5, "CCSD(T)": 74.7, "range": "71.0 kJ/mol, 104% of their mean size", "signs": "agree"}, "of_which_zero_point_kJ_mol": -6.4, "entropy_at_298_K_J_mol_K": -124.9, "parting": ["Cu–Cl 2.15 Å, order 0.81", "H–Si 2.57 Å, order 0.13"], "forming": ["Cu–Si 2.26 Å, order 0.85", "H–Cl 1.88 Å, order 0.24"], "other_bonds_between_the_two": ["Cu–H 1.46 Å, order 0.58"], "charge_on_the_first_reactants_atoms_e": 0.15, "structure_Å": "Cu 0.00 0.00 0.00; Cl -1.24 1.08 -1.39; Cl 3.46 -0.66 0.15; Si 1.62 -1.57 0.15; H 0.10 -0.24 -1.43; H 1.71 -2.70 -0.80; Cl 1.33 -2.43 2.01"}], "lowest_complexes_found": [{"what": "the reactants' complex", "enthalpy_over_the_free_reactants_at_298_K_kJ_mol": {"ωB97M-V": -80.0, "PW6B95-D3(BJ)": -83.3, "PBE0-D3(BJ)": -87.7, "r²SCAN-D4": -107.9, "range": "27.9 kJ/mol, 31% of their mean size", "signs": "agree"}, "entropy_at_298_K_J_mol_K": -133.8, "parting": ["Cu–Cl 2.08 Å, order 0.96", "H–Si 1.47 Å, order 0.95"], "forming": ["Cu–Si 2.87 Å, order 0.11", "H–Cl 4.04 Å, order 0.00"], "other_bonds_between_the_two": ["Cu–Cl 2.21 Å, order 0.50"], "charge_on_the_first_reactants_atoms_e": -0.16}]}], "rates": {"°C": [100, 200, 300, 400], "log10_rate_constant_cm3_per_molecule_and_s": {"ωB97M-V": [-26.0, -23.2, -21.4, -20.1], "PW6B95-D3(BJ)": [-24.4, -21.9, -20.3, -19.2], "PBE0-D3(BJ)": [-22.2, -20.2, -18.9, -17.9], "r²SCAN-D4": [-16.4, -15.6, -15.0, -14.6], "CCSD(T)": [-23.3, -21.1, -19.6, -18.5], "range": [9.6, 7.6, 6.4, 5.5]}, "ωB97M-V_log10_chance_per_collision": [-16.5, -13.8, -12.0, -10.7], "ωB97M-V_limited_at_300_°C_by": "a saddle", "ωB97M-V_tunnelling_factor_at_the_highest_saddle": [1.9, 1.5, 1.3, 1.2]}, "run_times": ["search over shapes, conformers and spins, with the learned potential OrbMol-v2, 4 runs (2 to 5 atoms): 8 to 18 s each on 4 vCPUs (AMD EPYC, Intel Xeon).", "ωB97X-D3(BJ) relaxations and vibrations, and single points in four functionals, in PySCF, 2 runs (2 to 5 atoms): 22 to 761 s each on 16 vCPUs (AMD EPYC).", "ωB97X-D3(BJ) relaxations and vibrations, and single points in four functionals, in PySCF, 2 runs (2 to 5 atoms): 8 to 66 s each on 4 vCPUs (AMD EPYC).", "search for a reaction's path, with the learned potential OrbMol-v2, 2 runs (7 atoms): 138 to 304 s each on 16 vCPUs (AMD EPYC).", "ωB97X-D3(BJ) saddle search and vibrations, and single points in four functionals, in PySCF (7 atoms): 582 s on 8 vCPUs (AMD EPYC).", "ωB97X-D3(BJ) relaxation of a complex, its vibrations, and single points in four functionals, in PySCF (7 atoms): 236 s on 8 vCPUs (AMD EPYC).", "CCSD(T) in a triple-zeta basis, and MP2 in that and a quadruple-zeta one, in PySCF, 2 runs (5 to 7 atoms): 308 to 888 s each on 8 vCPUs (AMD EPYC, Intel Xeon).", "CCSD(T) in a triple-zeta basis, and MP2 in that and a quadruple-zeta one, in PySCF, 3 runs (2 to 5 atoms): 4 to 63 s each on 4 vCPUs (AMD EPYC)."]}